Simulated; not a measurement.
{"formula": "Fr3PdH5", "space_group": "P4/mbm", "property": "relaxed structure and formation energy", "method": {"name": "r²SCAN", "program": "dft", "known_error": "On compounds other than oxides and halides in our tests, it missed measured formation enthalpies by 0.06 eV per atom and volumes by 1.6% on average."}, "notes": ["A learned potential took the relaxation's first steps, and DFT finished it. No distortion of lower symmetry was looked for, except any that an order of spins or orbitals brings, so the crystal may be unstable against one.", "The values with spin–orbit coupling rest on a further run, with no atom moved. All the others leave it out.", "The hull is built from a list of measured and predicted phases of these elements, in the same method. Most of those were relaxed by a learned potential and then loosely by DFT, which in a few left the potential's cell as it was.", "The formation energy leaves out zero-point energy, which matters with so much hydrogen.", "A label such as Fr1 counts that element's sites, in the structure's order.", "Our list of phases has no other structure of this formula, so none was compared.", "Nearly all the compounds of Fr from which the hull is built are copies of like elements' compounds, so a missing competing phase is likelier than usual.", "Francium has no stable isotope, so this crystal is radioactive.", "The gap in r²SCAN is typically 20 to 30% too narrow, by our tests."], "structure": {"cell": {"a": 8.328, "c": 6.413}, "sites": [["Fr", "2a", 0, 0, 0], ["Fr", "4h", 0.1839, 0.6839, 0.5], ["Pd", "2d", 0, 0.5, 0], ["H", "2b", 0, 0, 0.5], ["H", "8k", 0.3997, 0.8997, 0.1797]], "relaxed_in": "r²SCAN", "before_relaxation": {"source": "a guess, made by putting other elements into another crystal's structure, with its cell estimated from like compounds, by learned potentials and a fit to DFT's volumes", "space_group": "P4/mbm", "cell": {"a": 8.33, "c": 6.423}, "sites": [["Fr", "2a", 0, 0, 0], ["Fr", "4h", 0.1793, 0.6793, 0.5], ["Pd", "2d", 0, 0.5, 0], ["H", "2b", 0, 0, 0.5], ["H", "8k", 0.3971, 0.8971, 0.1793]]}}, "values": {"formation_energy_eV_per_atom": -0.284, "energy_above_hull_meV_per_atom": 0, "band_gap_eV": 2.28, "gap_is_direct": false, "least_direct_gap_eV": 2.5, "density_g_per_cm3": 5.83, "volume_Å3_per_atom": 24.71, "magnetic_order": "none", "formation_energy_with_spin_orbit_eV_per_atom": -0.286, "band_gap_with_spin_orbit_eV": 2.26, "least_direct_gap_with_spin_orbit_eV": 2.41, "dimensions_of_bonding": 3, "is_polar": false, "nearest_neighbours_Å": {"Pd–H": 1.65, "Fr–H": 3.05}, "neighbours": {"Fr1": "10 H (2 at 3.21 and 8 at 3.62 Å)", "Fr2": "8 H (2 at 3.05, 4 at 3.21 and 2 at 3.27 Å)", "Pd": "4 H at 1.65 Å [PdH₄ square]", "H1": "6 Fr (4 at 3.05 and 2 at 3.21 Å)", "H2": "1 Pd at 1.65 Å and 5 Fr (2 at 3.21, 1 at 3.27 and 2 at 3.62 Å)"}, "shortest_distances_of_other_pairs_Å": {"Fr–Pd": 3.87}, "lowest_mixture_of_other_formulas": [{"formula": "Fr2PdH4", "space_group": "P4_2/mnm", "share_of_atoms": 0.778, "formation_energy_eV_per_atom": -0.31, "structure_is_by_analogy": true}, {"formula": "FrH", "space_group": "Fm-3m", "share_of_atoms": 0.222, "formation_energy_eV_per_atom": -0.188, "structure_is_by_analogy": true}], "energy_above_that_mixture_meV_per_atom": -1}, "notes_on_the_results": {"notes": ["The formation energy is relative to bcc Fr (a calculated form, as the solid has never been made), fcc Pd (ferromagnetic in r²SCAN, unlike the real metal; the moments lower that metal by about 10 meV per Pd atom) and H₂ molecules.", "The relaxed crystal is itself among the listed phases, one built by analogy with a form of Cs₃PdH₅.", "No moments survive from a start with parallel spins.", "The band gap is indirect, from Z to M. The least direct gap lies at Z."]}, "run_times": {"relaxation_and_ground_state": ["The learned potential PET-MAD, first guess at the structure, which DFT may not use (18 atoms): 12 s on 4 vCPUs (AMD EPYC).", "r²SCAN single point, 3 runs (18 atoms): from 17 s (3×3×3 k-mesh) to 37 s (96 k-points) on 4 vCPUs, summing to 86 s.", "r²SCAN relaxation (18 atoms, 24 k-points, 5 steps): 75 s on 4 vCPUs (AMD EPYC).", "r²SCAN single point with band energies, 2 runs (18 atoms, 24 k-points): 9 s (bands at 32 k-points) and 18 s (bands at 59 k-points) on 16 vCPUs.", "r²SCAN+SOC single point with band energies (18 atoms, 3×3×3 k-mesh, bands at 11 k-points): 85 s on 16 vCPUs (Intel Xeon).", "Together these used 41 vCPU-minutes."]}}